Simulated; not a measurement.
{"formula": "Sr3ScAs3", "space_group": "Pnma", "property": "orbital make-up of the electronic states", "method": {"name": "r²SCAN+rVV10, with Löwdin's projections of the states", "program": "our DFT code", "known_error": "In our tests on 61 crystals, our DFT code and VASP agreed within 0.05 eV on a centre and 1 point on a share nine times in ten, but another choice of orbitals often changes a share by 10 to 60% of itself, and typically moves a centre by 0.1 eV, or by 0.3 for an early metal's d and 0.7 for a metal's p."}, "notes": ["Our DFT code projects the states on free atoms' orbitals, made orthogonal by Löwdin's method, and our own script averages over energy, so counts and shares are approximate.", "A shell's centre is the mean energy of the middle 80% of its filled states, over all its element's atoms, and its marks are the means around their 10% and 90% points. Its count includes its share of the bonds, so a formally empty shell has one too.", "Energies are from the valence-band top, and states are counted down to −17 eV. A shell may have gaps between its marks, so its centre is a mean and needn't be a level. Weight in a distant band can pull a mark far out, and the centre too.", "The shares of the highest filled and the lowest empty state are means over any states that are degenerate with them. Those within 0.3 eV can differ, since a flatter band nearby can outweigh that state.", "The rest of the states lies in shells that aren't named, such as most elements' outer s, or in no orbital, as between the atoms. Most metals' empty p shells aren't projected on, so their neighbours' counts and shares take in part of that weight.", "The empty d shell of Sr is projected on for the shares, and not for the counts.", "The d shells of Sr and Sc are wide enough to take in part of the neighbours' states, so their weight in the filled states can be too high.", "The remaining notes are on the crystal's structure and ground state.", "The gap in r²SCAN+rVV10 is typically 20 to 30% too narrow, by our tests."], "values": {"filled_shells": {"Sc 3d": {"electrons_per_atom": 1.7, "centre_eV": null, "lower_mark_eV": null, "upper_mark_eV": -0.4}, "As 4s": {"electrons_per_atom": 1.7, "centre_eV": -9.24, "lower_mark_eV": -9.7, "upper_mark_eV": -8.9}, "As 4p": {"electrons_per_atom": 4.7, "centre_eV": -1.15, "lower_mark_eV": -2.3, "upper_mark_eV": -0.4}}, "shares_within_0.3_eV_of_the_valence_band_top_percent": {"As 4p": 74, "Sr 4d": 16, "Sc 3d": 7, "the rest": 3}, "shares_within_0.3_eV_of_the_conduction_band_bottom_percent": {"Sr 4d": 50, "Sc 3d": 41, "As 4p": 3, "the rest": 6}, "shares_of_the_highest_filled_state_percent": {"As 4p": 77, "Sr 4d": 13, "Sc 3d": 6, "As 4s": 1, "the rest": 2}, "shares_of_the_lowest_empty_state_percent": {"Sr 4d": 57, "Sc 3d": 35, "As 4p": 1, "the rest": 6}}, "structure": {"cell": {"a": 12.827, "b": 4.489, "c": 14.332}, "sites": [["Sr", "4c", 0.0724, 0.25, 0.1], ["Sr", "4c", 0.2698, 0.25, 0.2905], ["Sr", "4c", 0.3496, 0.25, -0.0012], ["Sc", "4c", 0.0502, 0.25, 0.7033], ["As", "4c", 0.0408, 0.25, 0.3555], ["As", "4c", 0.0993, 0.25, 0.8828], ["As", "4c", 0.24, 0.25, 0.6301]], "relaxed_in": "r²SCAN+rVV10", "starting_structure": "a guess, made by putting other elements into another crystal's structure, and relaxing or resizing it with learned potentials"}, "ground_state": {"method": "r²SCAN+rVV10", "program": "our DFT code", "energy_above_hull_meV_per_atom": 0, "magnetic_order": "none"}, "notes_on_the_results": {"notes": ["Part of Sc 3d lies far down, among the s bands, which pull its lower mark down to −5.4 eV, and can pull its centre too, which comes out at −1.27 eV, so neither is given as a value."]}, "run_times": {"this_property": ["Our DFT code, r²SCAN+rVV10 single point with density of states, 2 runs (28 atoms, 54 k-points, 260-point k-mesh for the density of states): 2.0 to 2.1 min each on 16 vCPUs (AMD EPYC).", "Of these, the runs added for the analysis of the shells (methods run: r²SCAN+rVV10) used 32 vCPU-minutes.", "Of these, the runs added for the analysis of the band edges (methods run: r²SCAN+rVV10) used 33 vCPU-minutes.", "A calculation may also rest on runs that weren't added for it."]}}